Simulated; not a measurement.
{"material": "P-6m2 InSe(0001) on P6₃/mmc InGaO₃(0001)", "family": "junctions of semiconductors and insulators", "design": {"substrate": "InGaO3", "film": "InSe P-6m2", "fit": 1}, "method": "One abrupt interface between two stoichiometric slabs in vacuum, at 0 K, with the film strained to the substrate. Indices are on the axes of each space group's standard setting. Each crystal was relaxed beforehand in r²SCAN+rVV10 in VASP. The learned potential PET-MAD ranked its faces and endings, and with D3 chose the arrangement, and but for magnetic metals and some other magnets set the film's thinning and inner displacements and each slab's far face, which DFT holds as they are. r²SCAN+rVV10 in our DFT code (PAW, 480 eV, dipole correction) relaxed up to 6 Å on each side of the interface, and the same atoms of each slab alone, for up to three pairs of endings. The values are those of the pair with the highest work of separation less the cost of its two cuts, which is the potential's less what the bare slabs gain in DFT. Band edges are those of the unstrained bulk crystals in HSE06, plus any spin–orbit shift from r²SCAN in VASP, lined up by the atoms' potentials in each slab's middle, and followed to the interface along any field there.", "check_against_measurements": {"summary": "The valence offsets were compared with published measurements on 103 pairs, whatever face was measured, and the conduction offsets on 40, many of them derived from measured gaps. They were 0.91 and 0.93 eV off (root mean square). Half of the valence offsets were within 0.38 eV, but 19 missed by over 1 eV, and the worst by 3.9 eV. Sorted afterwards, those with a face that is said to be made neutral by a partly filled plane, or with a warning of a field, did no better than predicting no change, and those with a gap of over 6 eV were about 1.2 eV off. The work and the dipole are unchecked. About a fifth of the library was added after this comparison: most of its magnets, ordered alloys and semimetals, every crystal of over 24 atoms, and those with Pr, Nd or a noble gas.", "properties": {"valence offset": {"bar": "missed, with a mean error in a change of 0.92 eV, against a bar of 0.35 and 1.76 for predicting no change", "least_change_taken_as_resolved": "0.95 eV"}, "conduction offset": {"bar": "missed, with a mean error in a change of 0.70 eV, against a bar of 0.35 and 1.42 for predicting no change", "least_change_taken_as_resolved": "0.95 eV"}}}, "warnings": ["Nothing tests how far the two crystals would react in time, or whether this interface could be grown. Other faces, endings or oxygen contents can give very different values."], "caution": "Some of these results are doubtful; see the notes after them.", "substrate": {"formula": "InGaO3", "space_group": "P6_3/mmc", "lattice_lengths_A": [3.322, 3.322, 12.027], "face": "(0001)", "cells_in_the_ending": 2, "outer_planes_before_relaxing": "GaO, O₂ at 2.0 Å", "on_the_relaxed_bare_face": "each element's outermost atom lies at a depth of 0.0 Å for O, 0.7 Å for Ga and 3.5 Å for In", "hse06_gap_eV": 3.3, "r2scan_rvv10_gap_without_spin_orbit_coupling_eV": 2.19, "spin_orbit_coupling_included": true, "bare_ionisation_energy_eV": 8.01, "bare_electron_affinity_eV": 4.71}, "film": {"formula": "InSe", "space_group": "P-6m2", "lattice_lengths_A": [4.026, 4.026, 16.891], "face": "(0001)", "cells_in_the_ending": 1, "outer_planes_before_relaxing": "Se, In at 1.3 Å", "on_the_relaxed_bare_face": "each element's outermost atom lies at a depth of 0.0 Å for Se and 1.4 Å for In", "note": "The lattice lengths are the unstrained crystal's, and the bare levels the strained film's.", "hse06_gap_eV": 1.1, "r2scan_rvv10_gap_without_spin_orbit_coupling_eV": 0.79, "spin_orbit_coupling_included": true, "bare_ionisation_energy_eV": 5.57, "bare_electron_affinity_eV": 4.47}, "fit": "3 cells of InSe(0001) on 4 of InGaO₃(0001), with [1-100] along [11-20], in 38.2 Å² and 108 atoms; the film is strained by −4.7% and −4.7% in the plane and +3.1% along its normal", "values": {"valence_offset_eV": 2.11, "conduction_offset_eV": -0.08, "work_of_separation_J_per_m2": 0.25, "shortest_distance_across_A": 3.19, "interface_dipole_eV": -0.32, "alignment": "between types I and II, as the two conduction edges are nearly level"}, "standard_errors": {}, "definitions": {"valence_offset_eV": "The film's valence edge less the substrate's.", "conduction_offset_eV": "The film's conduction edge less the substrate's.", "work_of_separation_J_per_m2": "The energy to part the interface into two relaxed slabs, with the film still strained.", "shortest_distance_across_A": "The shortest distance between an atom of the substrate and one of the film.", "interface_dipole_eV": "How far joining raises the film's levels against the substrate's, from where a common vacuum level puts them."}, "search": ["the learned potential PET-MAD, with D3's dispersion, relaxed 32 placings, and has a work of separation of 0.27 J/m² for this one", "InGaO₃(0001) is made neutral by a partly filled outer plane, and ends, before relaxing and in 2 cells of its face, in GaO, O₂ at 2.0 Å", "InSe ends, before relaxing and in one cell of its face, in Se, In at 1.3 Å"], "other_endings": [], "bonding": "shortest distance across 3.19 Å (Se–O, the film's atom first); contacts within 1.17 times their covalent radii and 0.7 Å of both atoms' shortest: none", "structure": {"cell_A": [[-6.643, 0.0, 0.0], [3.322, -5.753, 0.0], [0.0, 0.0, 67.2]], "symbols": "Ga O O O In In O O Ga O Ga O O O In In O O Ga O Ga O O O In In O O O Ga Ga O O O In In O O Ga O Ga O O O In In O O Ga O Ga O O O In In O O O Ga Se In In Se Se In In Se Se In In Se Se In In Se Se In In Se Se In In Se Se In In Se Se In In Se Se In In Se Se In In Se Se In In Se Se In In Se", "substrate_atoms": 60, "positions_from_the_learned_potential_A": [[-1.29, -4.58, 7.62], [-2.06, -3.11, 6.92], [-0.04, -1.94, 9.48], [-1.62, -4.77, 9.4], [1.62, -2.9, 10.44], [-1.63, -2.86, 10.59], [-1.67, -0.96, 11.6], [-3.31, -3.83, 11.52], [-1.66, -0.96, 13.52], [1.66, -2.88, 13.52], [-3.32, -3.84, 13.52], [-1.66, -2.88, 13.52], [-1.66, -0.96, 15.47], [-3.32, -3.84, 15.47], [1.66, -2.88, 16.52], [-1.66, -2.88, 16.52], [-0.0, -1.92, 17.58], [-1.66, -4.79, 17.58], [-0.0, -1.92, 19.53], [1.66, -2.88, 19.53], [-1.66, -4.79, 19.53], [-1.66, -2.88, 19.53], [0.0, -1.92, 21.45], [-1.66, -4.8, 21.53], [1.63, -2.89, 22.43], [-1.62, -2.85, 22.63], [-1.6, -0.92, 23.58], [-3.38, -3.87, 23.65], [-4.78, -2.76, 26.09], [-3.88, -4.16, 25.38], [-2.95, -1.71, 7.62], [-3.72, -0.23, 6.92], [1.62, -4.82, 9.48], [-3.28, -1.89, 9.4], [-0.04, -0.02, 10.44], [0.03, -5.73, 10.59], [-0.01, -3.84, 11.6], [-4.97, -0.95, 11.52], [-0.0, -3.84, 13.52], [0.0, 0.0, 13.52], [-4.98, -0.96, 13.52], [-3.32, 0.0, 13.52], [-0.0, -3.84, 15.47], [-4.98, -0.96, 15.47], [0.0, 0.0, 16.52], [-3.32, 0.0, 16.52], [1.66, -4.79, 17.58], [-3.32, -1.92, 17.58], [1.66, -4.79, 19.53], [0.0, 0.0, 19.53], [-3.32, -1.92, 19.53], [-3.32, 0.0, 19.53], [1.66, -4.79, 21.45], [-3.32, -1.92, 21.53], [-0.03, -0.02, 22.43], [0.04, -5.73, 22.62], [0.06, -3.8, 23.58], [-5.04, -0.99, 23.65], [-3.13, -5.64, 26.09], [-5.52, -1.27, 25.38], [-0.22, -0.76, 60.28], [-2.44, -4.59, 58.91], [-2.43, -4.59, 56.15], [-0.22, -0.75, 54.78], [-4.65, -0.76, 51.58], [-0.22, -0.76, 50.21], [-0.22, -0.75, 47.44], [-4.65, -0.75, 46.07], [-0.22, -0.75, 42.87], [-2.43, -4.59, 41.5], [-2.43, -4.59, 38.73], [-0.22, -0.75, 37.36], [-4.65, -0.76, 34.16], [-0.22, -0.76, 32.79], [-0.23, -0.77, 30.01], [-4.65, -0.74, 28.69], [-3.54, -2.67, 60.28], [-2.44, -0.76, 58.91], [-2.43, -0.75, 56.15], [-3.54, -2.67, 54.78], [-1.33, -2.68, 51.58], [-3.54, -2.68, 50.21], [-3.54, -2.67, 47.44], [-1.32, -2.67, 46.07], [-3.54, -2.67, 42.87], [-2.43, -0.76, 41.5], [-2.43, -0.75, 38.73], [-3.54, -2.67, 37.36], [-1.33, -2.68, 34.16], [-3.54, -2.68, 32.79], [-3.53, -2.66, 30.02], [-1.33, -2.67, 28.62], [-0.22, -4.59, 60.28], [0.89, -2.67, 58.91], [0.89, -2.67, 56.15], [-0.22, -4.59, 54.78], [2.0, -4.59, 51.58], [-0.22, -4.6, 50.21], [-0.22, -4.59, 47.44], [2.0, -4.59, 46.07], [-0.22, -4.59, 42.87], [0.89, -2.67, 41.5], [0.89, -2.67, 38.73], [-0.22, -4.59, 37.36], [2.0, -4.59, 34.16], [-0.22, -4.59, 32.8], [-0.24, -4.56, 30.03], [1.98, -4.59, 28.71]], "relaxed_positions_A": [[-1.29, -4.58, 7.62], [-2.06, -3.11, 6.92], [-0.04, -1.94, 9.48], [-1.62, -4.77, 9.4], [1.62, -2.9, 10.44], [-1.63, -2.86, 10.59], [-1.67, -0.96, 11.6], [-3.31, -3.83, 11.52], [-1.66, -0.96, 13.52], [1.66, -2.88, 13.52], [-3.32, -3.84, 13.52], [-1.66, -2.88, 13.52], [-1.66, -0.96, 15.47], [-3.32, -3.84, 15.47], [1.66, -2.88, 16.52], [-1.66, -2.88, 16.52], [0.0, -1.92, 17.58], [-1.66, -4.79, 17.58], [0.0, -1.92, 19.53], [1.66, -2.88, 19.53], [-1.66, -4.79, 19.53], [-1.66, -2.88, 19.53], [0.0, -1.92, 21.45], [-1.67, -4.8, 21.53], [1.63, -2.89, 22.44], [-1.62, -2.85, 22.63], [-1.61, -0.93, 23.58], [-3.38, -3.87, 23.65], [-4.78, -2.76, 26.07], [-3.88, -4.16, 25.38], [-2.95, -1.71, 7.62], [-3.72, -0.23, 6.92], [1.62, -4.82, 9.48], [-3.28, -1.89, 9.4], [-0.04, -0.02, 10.44], [0.03, -5.73, 10.59], [-0.01, -3.84, 11.6], [-4.97, -0.95, 11.52], [0.0, -3.84, 13.52], [0.0, 0.0, 13.52], [-4.98, -0.96, 13.52], [-3.32, 0.0, 13.52], [0.0, -3.84, 15.47], [-4.98, -0.96, 15.47], [0.0, 0.0, 16.52], [-3.32, 0.0, 16.52], [1.66, -4.79, 17.58], [-3.32, -1.92, 17.58], [1.66, -4.79, 19.53], [0.0, 0.0, 19.53], [-3.32, -1.92, 19.53], [-3.32, 0.0, 19.53], [1.67, -4.79, 21.44], [-3.32, -1.92, 21.53], [-0.03, -0.02, 22.44], [0.04, -5.73, 22.63], [0.05, -3.81, 23.58], [-5.03, -0.99, 23.65], [-3.12, -5.63, 26.07], [-5.51, -1.26, 25.39], [-0.22, -0.76, 60.27], [-2.44, -4.59, 58.9], [-2.44, -4.59, 56.13], [-0.22, -0.75, 54.76], [-4.65, -0.76, 51.57], [-0.22, -0.76, 50.2], [-0.22, -0.75, 47.43], [-4.65, -0.75, 46.06], [-0.22, -0.75, 42.86], [-2.44, -4.59, 41.49], [-2.44, -4.59, 38.72], [-0.22, -0.75, 37.35], [-4.65, -0.76, 34.15], [-0.22, -0.76, 32.78], [-0.23, -0.77, 30.0], [-4.64, -0.75, 28.66], [-3.55, -2.67, 60.27], [-2.44, -0.75, 58.9], [-2.44, -0.75, 56.13], [-3.54, -2.67, 54.76], [-1.33, -2.68, 51.57], [-3.54, -2.68, 50.2], [-3.54, -2.67, 47.43], [-1.33, -2.67, 46.06], [-3.54, -2.67, 42.86], [-2.44, -0.75, 41.49], [-2.44, -0.75, 38.72], [-3.54, -2.67, 37.35], [-1.33, -2.68, 34.15], [-3.54, -2.68, 32.78], [-3.53, -2.67, 30.0], [-1.33, -2.68, 28.59], [-0.22, -4.59, 60.27], [0.88, -2.67, 58.9], [0.89, -2.67, 56.13], [-0.22, -4.59, 54.76], [1.99, -4.59, 51.57], [-0.22, -4.59, 50.2], [-0.22, -4.59, 47.43], [1.99, -4.59, 46.06], [-0.22, -4.59, 42.86], [0.89, -2.67, 41.49], [0.89, -2.67, 38.72], [-0.22, -4.59, 37.35], [1.99, -4.59, 34.15], [-0.23, -4.59, 32.79], [-0.24, -4.56, 30.02], [1.98, -4.6, 28.68]], "largest_force_eV_per_A": 0.074}, "notes_on_the_results": {"warnings": ["InGaO₃'s bare levels, and so the dipole, are those of its partly filled plane, and may be far from a real surface's. So may the line-up, where the crystals hardly bond."]}, "run_times": ["structure search with the learned potential PET-MAD and D3 (108 atoms): 206 s on 16 vCPUs (AMD EPYC).", "r²SCAN+rVV10 potentials and edges of a bulk crystal in our DFT code, 2 runs (8 to 10 atoms): 6 to 7 s each on 16 vCPUs (AMD EPYC).", "HSE06 band edges of a bulk crystal in our DFT code, 2 runs (8 to 10 atoms): 8 to 10 s each on 16 vCPUs (AMD EPYC).", "r²SCAN+rVV10 relaxation of a slab in our DFT code, 3 runs (48 to 108 atoms): 39 to 310 s each on 16 vCPUs (AMD EPYC).", "r²SCAN+rVV10 single point of a slab in our DFT code, 3 runs (48 to 108 atoms): 28 to 204 s each on 16 vCPUs (AMD EPYC)."]}